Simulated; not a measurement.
{"property": "cleavage with guests", "host": "Cu", "host_structure": "fcc", "plane": "(1 1 1)", "guest": "Zr on Cu sites", "coverage": "4.52 per nm², which is 1 in 4 of the plane's own cells", "series": ["The cleavage of fcc Cu on (1 1 1), with guests on Cu sites, 1 in 4 cells", "The cleavage of fcc Cu on (1 1 1), with Zr on Cu sites"], "definition": "The guests lie in an ordered sheet at the cut. The work of separation is the energy to part the crystal at a cut, per unit area, and so is the sum of the two new faces' energies. The rigid one moves the two sides apart with no atom relaxed, and the traction is its slope with the opening. The relaxed work's change for each guest is the guest's energy on the new face less that in the crystal, which is the segregation energy in Rice and Wang's theory of embrittlement. A negative one weakens the crystal. The number of guests is fixed, as in a fast fracture, and every cell is neutral. The relaxed work takes them from their lowest form in the crystal to their lowest on a face, and the rigid one parts the crystal as it has relaxed around them. The rigid values are those of one cut. The cut one layer further along, or one that leaves the guests on the other half, can be weaker. Other defects of the same atoms in the crystal, such as an interstitial guest beside a vacancy, weren't searched, and may be lower. The z axis is the plane's normal, so a slab's upper face is (1 1 1).", "method": "r²SCAN in VASP 6.6.1 (a patched build), on 28 sites that are 14.4 Å thick, in a cell of 5.05 × 5.05 Å at 60°, with about 12.5 Å of vacuum once they're apart. The learned potential PET-MAD ranked the plane's cuts, of which r²SCAN's lowest was taken, and searched the clean faces for a reconstruction in this cell. It then relaxed the guest from the faces' outermost Cu sites, and from each sort of Cu site in the crystal, in 22 relaxations. r²SCAN relaxed the lowest forms, and every value and structure here is DFT's. In the crystal the plane's lattice and the cell's lean were held, and its height relaxed on the coarser mesh, so the traction at no opening isn't quite zero. Moments were tried with the guest in the crystal and on a face. Proposed forms in which a layer peels off, or a whole dense plane of a clean face slides onto other sites, were left out, since in a metastable crystal they begin another phase. The slab's middle, with 4 of its atoms, was held as in the crystal. The rest was relaxed on 36 k-points, and the energy is on 108 k-points, with Methfessel–Paxton smearing of 0.3 eV and, where its faces differ, a dipole correction. A relaxation had that only if the slab has a gap and its two vacuum levels differ by over 1 eV. The closed cell has the same points in the plane, and its cut was opened by lengthening its third vector, with fewer points along that as it opens, which can move the curve's tail by up to 3% of the work. All values are from plane waves to 600 eV and the PAW datasets Cu_GW and Zr_sv_GW. Stresses were corrected for the basis's Pulay stress. The clean cells were run without spin. PBEsol, RPBE and r²SCAN+rVV10 repeated the key energies, and the traction at r²SCAN's peak, as single points on its structures, strained to their own lattices, but for r²SCAN+rVV10, which is on r²SCAN's. The other functionals had the starting moments of r²SCAN's magnetic states, and tried no others. Bader's charges are from critic2. Neighbours are listed out to 3.08 Å, or to 1.22 times the nearest one's distance if that is more, and gaps are those on the k-mesh. There is no spin–orbit coupling, zero-point motion or temperature.", "known_errors": "On the cases calculated so far, the main method missed its check against published measurements, most of them taken from abstracts or at second hand: against solutes' measured enthalpies of segregation to elements' surfaces, the sign was right in 63 of 69. The size was off by 85% (0.33 eV) at the median of 30, and typically 1.7 times the measured one, and the order was right in 87% of the pairs whose measurements differ by over 30%. In a few tests, a finer k-mesh, a thicker slab or single points in a second code, our DFT code, moved a guest's change in the relaxed work by about 0.01 eV, or under 1% of its cell's work. A harder search of 9 random cases moved none by over 0.01 eV. Those forms are included, but a face, or a guest on a site, may have a lower one too. The changes in the rigid work and the traction depend far more on the guest's form, and on how it lies to the cut: with N in AlN, two equally low forms give the first as 0.0 and −1.0 eV. ", "change_in_the_relaxed_work_eV_per_guest": {"r2SCAN": -0.92, "PBEsol": -0.78, "RPBE": -0.37, "r2SCAN+rVV10": -0.95}, "agreement_on_that_change": "The methods agree on the sign. They span 0.58 eV, or 77% of their mean size.", "change_in_the_relaxed_work_percent": {"r2SCAN": -21.3, "PBEsol": -17.4, "RPBE": -11.3, "r2SCAN+rVV10": -18.5}, "change_in_the_rigid_work_eV_per_guest": {"r2SCAN": -0.44, "PBEsol": -0.38, "RPBE": -0.14, "r2SCAN+rVV10": -0.46}, "change_in_the_peak_traction_percent": {"r2SCAN": -11.3, "PBEsol": -10.1, "RPBE": -6.8, "r2SCAN+rVV10": -10.5}, "agreement_on_the_traction's_change": "The methods agree on the sign. They span 4.5 percentage points, or 47% of their mean size.", "relaxed_work_of_separation_J_per_m2": {"with_guests": {"r2SCAN": 2.47, "PBEsol": 2.72, "RPBE": 1.972, "r2SCAN+rVV10": 3.03}, "clean": {"r2SCAN": 3.14, "PBEsol": 3.29, "RPBE": 2.22, "r2SCAN+rVV10": 3.72}}, "peak_traction_GPa": {"with_guests": {"r2SCAN": 19.7, "PBEsol": 21.3, "RPBE": 16.2, "r2SCAN+rVV10": 21.5}, "clean": {"r2SCAN": 22.2, "PBEsol": 23.7, "RPBE": 17.3, "r2SCAN+rVV10": 24.0}}, "cut": {"bonds_broken_in_the_cell": "12 Cu–Cu of 2.53 Å", "outermost_atoms": "4 Cu on both faces", "gap_between_its_atomic_planes_ang": 2.06}, "perfect_crystal_r2SCAN": {"space_group": "Fm-3m (225)", "conventional_cell_to_which_the_indices_refer": {"a_ang": 3.573}, "atoms": [{"element": "Cu", "neighbours_ang": "12 Cu at 2.527", "bader_charge_e": 0.0}]}, "guest_in_the_crystal_r2SCAN": {"distance_from_the_cut's_middle_ang": 1.12, "neighbours_ang": "6 Cu at 2.527, 6 Cu at 2.686", "bader_charge_e": 1.42, "expansion_along_the_normal_ang": 0.3, "starts_on_the_coarser_mesh": [{"start": "one of the search's", "ended": "as the one given"}], "structure": {"cell_ang": [[5.053, 0.0, 0.0], [2.527, 4.376, 0.0], [-2.527, -1.459, 14.74]], "atoms_ang": ["Cu 1.263 0.729 1.048", "Cu 2.517 1.453 3.207", "Cu 3.790 2.188 5.270", "Cu 5.048 2.914 7.345", "Cu 6.317 3.647 9.366", "Cu 7.556 4.363 11.450", "Cu 2.503 2.931 1.184", "Cu 3.790 3.658 3.207", "Cu 5.048 4.380 5.289", "Cu 6.317 5.113 7.345", "Cu 7.571 5.841 9.428", "Cu 8.844 6.592 11.450", "Cu 10.107 7.294 13.687", "Cu 3.790 0.702 1.184", "Cu 5.063 1.453 3.207", "Cu 6.317 2.181 5.289", "Cu 7.586 2.914 7.345", "Cu 8.844 3.636 9.428", "Cu 10.131 4.363 11.450", "Cu 11.370 5.106 13.687", "Cu 5.077 2.931 1.184", "Cu 6.317 3.647 3.269", "Cu 7.586 4.380 5.289", "Cu 8.844 5.106 7.364", "Cu 10.116 5.841 9.428", "Cu 11.370 6.565 11.587", "Cu 12.634 7.294 13.687", "Zr 8.844 5.106 13.687"]}}, "guest_on_a_face_r2SCAN": {"face": "upper", "height_over_the_host's_outermost_atom_ang": 0.7, "neighbours_ang": "6 Cu at 2.621, 3 Cu at 3.040", "bader_charge_e": 1.38, "work_function_eV": {"upper_face": 3.03, "lower_face": 4.84}, "starts_on_the_coarser_mesh": [{"start": "one of the search's", "ended": "as the one given"}], "structure": {"cell_ang": [[5.053, 0.0, 0.0], [2.527, 4.376, 0.0], [0.0, 0.0, 24.9]], "atoms_ang": ["Cu 1.263 0.728 6.293", "Cu 2.527 1.458 8.336", "Cu 3.790 2.187 10.386", "Cu 5.053 2.916 12.439", "Cu 6.317 3.646 14.518", "Cu 7.604 4.389 16.576", "Cu 2.527 2.916 6.292", "Cu 3.790 3.645 8.336", "Cu 5.054 4.375 10.386", "Cu 6.317 5.104 12.439", "Cu 7.581 5.833 14.494", "Cu 8.843 6.536 16.576", "Cu 10.115 7.288 18.560", "Cu 3.790 0.728 6.292", "Cu 5.053 1.458 8.336", "Cu 6.317 2.188 10.386", "Cu 7.580 2.916 12.439", "Cu 8.843 3.647 14.494", "Cu 10.083 4.389 16.576", "Cu 11.370 5.113 18.560", "Cu 5.053 2.916 6.292", "Cu 6.317 3.646 8.335", "Cu 7.579 4.375 10.386", "Cu 8.843 5.104 12.439", "Cu 10.106 5.833 14.494", "Cu 11.370 6.563 16.522", "Cu 12.626 7.288 18.560", "Zr 8.843 5.104 19.258"]}}, "clean_slab_r2SCAN": {"work_function_eV": 4.85, "largest_move_from_the_crystal's_sites_ang": 0.03}, "rigid_opening_with_guests_r2SCAN": {"columns": ["opening_ang", "energy_J_per_m2", "traction_GPa"], "rows": ["0 | 0.0 | 0.08", "0.25 | 0.238 | 16.0", "0.45 | 0.602 | 19.6", "0.51 | 0.72 | 19.7", "0.65 | 0.991 | 19.0", "0.9 | 1.436 | 16.2", "1.4 | 2.081 | 9.87", "2.2 | 2.581 | 3.42", "apart | 2.83 | –"]}, "rigid_opening_clean_r2SCAN": {"columns": ["opening_ang", "energy_J_per_m2", "traction_GPa"], "rows": ["0 | 0.0 | -0.19", "0.25 | 0.274 | 18.7", "0.45 | 0.694 | 22.2", "0.65 | 1.133 | 21.2", "0.9 | 1.622 | 17.8", "1.4 | 2.318 | 10.5", "2.2 | 2.866 | 4.09", "apart | 3.148 | –"]}, "run_times": ["r²SCAN relaxation of the crystal, in VASP (1 atoms): 227 s on 16 vCPUs (AMD EPYC).", "a search of cuts and their faces on the learned potential PET-MAD (7 atoms): 66 s on 16 vCPUs (Intel Xeon).", "r²SCAN relaxation of a slab, in VASP (7 atoms): 104 s on 16 vCPUs (AMD EPYC).", "r²SCAN relaxation of a slab, from a shake, in VASP (7 atoms): 236 s on 16 vCPUs (AMD EPYC).", "a search of faces in a wider cell on the learned potential PET-MAD (28 atoms): 185 s on 16 vCPUs (AMD EPYC).", "r²SCAN relaxation of a slab, in VASP, 2 runs (28 atoms): 208 to 456 s each on 32 vCPUs (AMD EPYC, Intel Xeon).", "r²SCAN relaxation of a slab, from a shake, in VASP (28 atoms): 1,334 s on 32 vCPUs (AMD EPYC).", "a search of a guest's sites on the learned potential PET-MAD (28 atoms): 139 s on 16 vCPUs (AMD EPYC).", "r²SCAN single point of the closed cell, in VASP, 3 runs (28 atoms): 262 to 1,011 s each on 32 vCPUs (AMD EPYC, Intel Xeon).", "r²SCAN single point of a slab, in VASP, 4 runs (28 atoms): 342 to 1,088 s each on 32 vCPUs (AMD EPYC).", "r²SCAN single point of a partly opened cut, in VASP, 13 runs (28 atoms): 322 to 761 s each on 32 vCPUs (AMD EPYC, Intel Xeon).", "PBEsol relaxation of the crystal, in VASP (1 atoms): 38 s on 16 vCPUs (AMD EPYC).", "PBEsol single point of the closed cell, in VASP, 2 runs (28 atoms): 480 to 582 s each on 32 vCPUs (AMD EPYC, Intel Xeon).", "PBEsol single point of a slab, in VASP, 4 runs (28 atoms): 279 to 338 s each on 32 vCPUs (AMD EPYC).", "PBEsol single point of a partly opened cut, in VASP, 2 runs (28 atoms): 206 to 367 s each on 32 vCPUs (AMD EPYC).", "RPBE relaxation of the crystal, in VASP (1 atoms): 43 s on 16 vCPUs (AMD EPYC).", "RPBE single point of the closed cell, in VASP, 2 runs (28 atoms): 441 to 793 s each on 32 vCPUs (AMD EPYC, Intel Xeon).", "RPBE single point of a slab, in VASP, 4 runs (28 atoms): 289 to 365 s each on 32 vCPUs (AMD EPYC, Intel Xeon).", "RPBE single point of a partly opened cut, in VASP, 2 runs (28 atoms): 268 to 428 s each on 32 vCPUs (AMD EPYC, Intel Xeon).", "r²SCAN+rVV10 single point of the closed cell, in VASP, 2 runs (28 atoms): 926 to 982 s each on 32 vCPUs (AMD EPYC).", "r²SCAN+rVV10 single point of a slab, in VASP, 4 runs (28 atoms): 476 to 864 s each on 32 vCPUs (AMD EPYC, Intel Xeon).", "r²SCAN+rVV10 single point of a partly opened cut, in VASP, 2 runs (28 atoms): 475 to 724 s each on 32 vCPUs (AMD EPYC).", "r²SCAN trial of moments, in VASP, 2 runs (28 atoms): 411 to 520 s each on 32 vCPUs (AMD EPYC).", "r²SCAN relaxation of the crystal with its guest, in VASP (28 atoms): 911 s on 32 vCPUs (AMD EPYC)."]}